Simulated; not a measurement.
{"material": "Fm-3m YSb(100) on F-43m InAs(100)", "family": "metals on semiconductors and insulators", "design": {"substrate": "InAs", "film": "YSb", "fit": 1}, "method": "One abrupt interface between two stoichiometric slabs in vacuum, at 0 K, with the film strained to the substrate. Indices are on the axes of each space group's standard setting. Each crystal was relaxed beforehand in r²SCAN+rVV10 in VASP. The learned potential PET-MAD ranked its faces and endings, and with D3 chose the arrangement, and but for magnetic metals and some other magnets set the film's thinning and inner displacements and each slab's far face, which DFT holds as they are. r²SCAN+rVV10 in our DFT code (PAW, 480 eV, dipole correction) relaxed up to 6 Å on each side of the interface, and the same atoms of each slab alone, for up to three pairs of endings. The values are those of the pair with the highest work of separation less the cost of its two cuts, which is the potential's less what the bare slabs gain in DFT. Band edges are those of the unstrained bulk crystals in HSE06, plus any spin–orbit shift from r²SCAN in VASP, lined up by the atoms' potentials in each slab's middle, and followed to the interface along any field there.", "check_against_measurements": {"summary": "The barriers were compared with published measurements on 249 pairs, whatever face was measured and with a pair's two barriers related by its measured gap, and were 0.45 eV off for electrons and 0.53 for holes (root mean square), with the largest misses on wide gaps. Their differences between two substrates under one metal beat predicting none, though for electrons only narrowly without the gaps of over 5 eV, but those between two metals on one substrate didn't: they were 0.44 eV off against 0.38, though 70% of those measured at 0.2 eV or more had the right sign. The works were compared with those of 62 pairs, mostly from liquid drops on ceramics or glass and then raised by 28% (the median by which the solid metals' calculated surface energies exceed their liquids' measured surface tensions), and were 0.76 J/m² too high on average, most of all on nitrides, SiC and diamond, and their differences were worse than predicting none (1.04 against 0.54 J/m²). The dipole is unchecked. Where two metals' barriers were calculated to differ by 0.65 eV or more, the measured difference was typically a third of that, so a ranking of metals is the calculation's, and may not hold in real contacts. The 25 electron barriers that were calculated at 0.6 eV or less, with 1.5 eV or more for holes, were 0.5 eV too low on average. About a fifth of the library was added after this comparison: most of its magnets, ordered alloys and semimetals, every crystal of over 24 atoms, and those with Pr, Nd or a noble gas. Eleven electron barriers with those metals, seven of them Cr's, were then 0.77 eV off, or 0.43 without Cr on BN, which was 2.2 eV too low. Three more were stopped unfinished.", "properties": {"electron barrier": {"bar": "missed, with an error in a change of substrate of 0.63 eV, against a bar of 0.40 and 1.31 for predicting no change", "least_change_taken_as_resolved": "0.65 eV"}, "hole barrier": {"bar": "missed, with an error in a change of substrate of 0.80 eV, against a bar of 0.40 and 1.71 for predicting no change", "least_change_taken_as_resolved": "0.8 eV"}}, "failed": {"a barrier's change between two metals on one substrate": "an error of 0.44 eV, against a bar of 0.40 and 0.38 for predicting no change", "work of separation": "an error in a change of 1.04 J/m², against a bar of 0.45 and 0.54 for predicting no change"}}, "known_limit": "Against measurements of liquid metals on crystals with a gap, this method's works of separation did worse than predicting no change. They are those of ideal, clean faces, and can be many times the measured ones, above all on diamond, SiC and nitrides. Our DFT code often warns that a k-mesh, which is shifted off Γ, lacks the crystal's symmetry. For 107 bulk crystals with that warning, the HSE06 gaps were within 0.1 eV of VASP's. Its effect on the slabs is untested.", "warnings": ["Nothing tests how far the two crystals would react in time, or whether this interface could be grown. Other faces, endings or oxygen contents can give very different values."], "caution": "Some of these results are doubtful; see the notes after them.", "substrate": {"formula": "InAs", "space_group": "F-43m", "lattice_lengths_A": [6.088, 6.088, 6.088], "face": "(100)", "cells_in_the_ending": 2, "outer_planes_before_relaxing": "In, As₂ at 1.5 Å", "on_the_relaxed_bare_face": "each element's outermost atom lies at a depth of 0.0 Å for In and 0.2 Å for As", "hse06_gap_eV": 0.29, "r2scan_rvv10_gap_without_spin_orbit_coupling_eV": 0.12, "spin_orbit_coupling_included": true, "bare_ionisation_energy_eV": 4.78, "bare_electron_affinity_eV": 4.49}, "film": {"formula": "YSb", "space_group": "Fm-3m", "lattice_lengths_A": [6.192, 6.192, 6.192], "face": "(100)", "cells_in_the_ending": 1, "outer_planes_before_relaxing": "YSb, YSb at 3.1 Å", "on_the_relaxed_bare_face": "each element's outermost atom lies at a depth of 0.0 Å for Sb and 0.2 Å for Y", "note": "The lattice lengths are the unstrained crystal's, and the bare levels the strained film's.", "bare_work_function_eV": 4.1}, "fit": "2 cells of YSb(100) on 2 of InAs(100), with [010] along [001], in 37.1 Å² and 48 atoms; the film is strained by −1.7% and −1.7% in the plane and +0.6% along its normal", "values": {"electron_barrier_eV": -0.02, "hole_barrier_eV": 0.31, "work_of_separation_J_per_m2": 1.12, "shortest_distance_across_A": 3.01, "interface_dipole_eV": -0.38}, "standard_errors": {"electron_barrier_eV": 0.2, "hole_barrier_eV": 0.2, "interface_dipole_eV": 0.2}, "definitions": {"electron_barrier_eV": "The substrate's conduction edge less the Fermi level.", "hole_barrier_eV": "The Fermi level less the substrate's valence edge.", "work_of_separation_J_per_m2": "The energy to part the interface into two relaxed slabs, with the film still strained.", "shortest_distance_across_A": "The shortest distance between an atom of the substrate and one of the film.", "interface_dipole_eV": "How far joining raises the film's levels against the substrate's, from where a common vacuum level puts them.", "standard_errors": "Rough allowances for tied endings, a field in a slab, charge in r²SCAN's bands or a semimetal's gap on the k-mesh. They aren't statistical, and leave out the method's own error."}, "search": ["the learned potential PET-MAD, with D3's dispersion, relaxed 32 placings of 2 pairs of endings, and has a work of separation of 1.19 J/m² for this one", "InAs(100) is made neutral by a partly filled outer plane, and ends, before relaxing and in 2 cells of its face, in In, As₂ at 1.5 Å", "YSb ends, before relaxing and in one cell of its face, in YSb, YSb at 3.1 Å"], "other_endings": ["in the same DFT with InAs ending in As, In₂ at 1.5 Å, which ranks 0.46 J/m² behind: electron barrier 0.01 eV, hole barrier 0.28 eV, dipole −1.52 eV and work of separation 1.02 J/m², with a bare ionisation energy of 5.89 eV for InAs and Sb–As nearest across (its joined cell's furthest atom, of In, moved 1.04 Å; less sure, for a field in a slab, states deep in a bare slab's gap and the start of a reaction or of mixing)"], "bonding": "shortest distance across 3.01 Å (Y–As, the film's atom first); contacts within 1.17 times their covalent radii and 0.7 Å of both atoms' shortest: Y–As 5.4 per nm² at 3.01 Å, Sb–In 5.4 per nm² at 3.10 Å, Y–In 5.4 per nm² at 3.28 Å", "structure": {"cell_A": [[4.305, 4.305, 0.0], [-4.305, 4.305, 0.0], [0.0, 0.0, 48.0]], "symbols": "In As As In In As As In In As As In In As As In In As As In In As As In In As As In In As As In Y Sb Y Sb Y Sb Y Sb Y Sb Y Sb Y Sb Y Sb", "substrate_atoms": 32, "positions_from_the_learned_potential_A": [[-4.3, 4.3, 7.06], [1.82, 4.31, 7.18], [-1.81, 4.31, 7.18], [2.15, 2.16, 8.78], [-2.15, 2.15, 8.78], [-0.0, 2.15, 10.32], [0.0, 6.46, 10.32], [4.3, 4.3, 11.83], [-0.0, 4.3, 11.83], [2.15, 4.3, 13.35], [-2.15, 4.3, 13.35], [2.15, 2.15, 14.87], [-2.15, 2.15, 14.87], [-0.0, 2.15, 16.39], [0.0, 6.46, 16.39], [-4.3, 4.3, 17.91], [0.0, 4.3, 17.91], [2.15, 4.3, 19.44], [-2.15, 4.3, 19.44], [2.15, 2.15, 20.96], [2.15, 6.46, 20.96], [0.0, 2.15, 22.48], [0.0, 6.46, 22.48], [-4.3, 4.3, 24.0], [0.0, 4.3, 24.0], [2.14, 4.3, 25.52], [-2.14, 4.3, 25.52], [-2.16, 6.45, 27.04], [2.15, 6.45, 27.05], [-0.0, 1.82, 28.59], [-0.0, 6.79, 28.59], [-0.01, 4.3, 29.19], [2.16, 4.3, 40.67], [0.01, 6.45, 40.94], [0.01, 6.44, 37.76], [2.16, 4.29, 37.67], [2.11, 4.3, 34.59], [0.0, 6.49, 34.66], [0.0, 6.55, 31.57], [2.08, 4.3, 31.47], [-2.15, 4.3, 40.67], [0.01, 2.14, 40.94], [0.01, 2.14, 37.76], [-2.14, 4.29, 37.67], [-2.1, 4.3, 34.59], [0.0, 2.11, 34.66], [0.0, 2.05, 31.57], [-2.08, 4.3, 31.48]], "relaxed_positions_A": [[-4.3, 4.3, 7.06], [1.82, 4.31, 7.18], [-1.81, 4.31, 7.18], [2.15, 2.16, 8.78], [-2.15, 2.15, 8.78], [-0.0, 2.15, 10.32], [0.0, 6.46, 10.32], [4.3, 4.3, 11.83], [0.0, 4.3, 11.83], [2.15, 4.3, 13.35], [-2.15, 4.3, 13.35], [2.15, 2.15, 14.87], [-2.15, 2.15, 14.87], [0.0, 2.15, 16.39], [0.0, 6.46, 16.39], [-4.3, 4.3, 17.91], [0.0, 4.3, 17.91], [2.15, 4.3, 19.44], [-2.15, 4.3, 19.44], [2.15, 2.15, 20.96], [2.15, 6.46, 20.96], [0.0, 2.15, 22.48], [0.0, 6.46, 22.48], [-4.3, 4.3, 24.0], [0.0, 4.3, 24.0], [2.14, 4.3, 25.51], [-2.14, 4.3, 25.51], [-2.15, 6.45, 27.05], [2.15, 6.45, 27.05], [-0.0, 1.81, 28.59], [-0.0, 6.79, 28.59], [-0.0, 4.3, 29.18], [2.15, 4.3, 40.71], [0.0, 6.45, 40.98], [0.0, 6.45, 37.8], [2.15, 4.3, 37.71], [2.13, 4.3, 34.62], [0.0, 6.49, 34.68], [0.0, 6.52, 31.59], [2.1, 4.3, 31.47], [-2.15, 4.3, 40.71], [0.0, 2.15, 40.98], [0.0, 2.15, 37.8], [-2.15, 4.3, 37.71], [-2.12, 4.3, 34.62], [0.0, 2.11, 34.68], [0.0, 2.08, 31.59], [-2.09, 4.3, 31.47]], "largest_force_eV_per_A": 0.026}, "notes_on_the_results": {"warnings": ["InAs's bare levels, and so the dipole, are those of its partly filled plane, and may be far from a real surface's. So may the line-up, where the crystals hardly bond.", "r²SCAN all but closes InAs's gap, so its edges are less sure.", "The Fermi level has reached r²SCAN's own conduction band, whose carriers hold it back, so the barriers are less sure. The edges are read just behind the relaxed atoms.", "A negative barrier's size isn't reliable, since the edges were corrected after the charge had settled, and the k-mesh misses the band's extremum. It means that there is little or no barrier, and that the other is about the gap.", "YSb has few states at its Fermi level, which its faces, strain or doping can therefore move, and it's calculated without spin–orbit coupling.", "Alone, the slab of InAs has rearranged, moving an atom of In by 1.2 Å, much as in the joined cell. Its bare levels are that slab's, and the work is measured against it."]}, "run_times": ["structure search with the learned potential PET-MAD and D3 (48 atoms): 130 s on 16 vCPUs (Intel Xeon).", "r²SCAN+rVV10 potentials and edges of a bulk crystal in our DFT code (2 atoms): 4 s on 16 vCPUs (AMD EPYC).", "HSE06 band edges of a bulk crystal in our DFT code (2 atoms): 6 s on 16 vCPUs (AMD EPYC).", "r²SCAN+rVV10 relaxation of a slab in our DFT code, 5 runs (16 to 48 atoms): 23 to 101 s each on 16 vCPUs (AMD EPYC, Intel Xeon).", "r²SCAN+rVV10 single point of a slab in our DFT code, 5 runs (16 to 48 atoms): 50 to 294 s each on 16 vCPUs (AMD EPYC, Intel Xeon)."]}